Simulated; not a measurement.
{"material": "Imm2 Cu₂SnTe₃(010) on Fd-3m Ca₂Ta₂O₇(110)", "family": "metals on semiconductors and insulators", "design": {"substrate": "Ca2Ta2O7", "film": "Cu2SnTe3", "fit": 1}, "method": "One abrupt interface between two stoichiometric slabs in vacuum, at 0 K, with the film strained to the substrate. Indices are on the axes of each space group's standard setting. Each crystal was relaxed beforehand in r²SCAN+rVV10 in VASP. The learned potential PET-MAD ranked its faces and endings, and with D3 chose the arrangement, and but for magnetic metals and some other magnets set the film's thinning and inner displacements and each slab's far face, which DFT holds as they are. r²SCAN+rVV10 in our DFT code (PAW, 480 eV, dipole correction) relaxed up to 6 Å on each side of the interface, and the same atoms of each slab alone, for up to three pairs of endings. The values are those of the pair with the highest work of separation less the cost of its two cuts, which is the potential's less what the bare slabs gain in DFT. Band edges are those of the unstrained bulk crystals in HSE06, plus any spin–orbit shift from r²SCAN in VASP, lined up by the atoms' potentials in each slab's middle, and followed to the interface along any field there.", "check_against_measurements": {"summary": "The barriers were compared with published measurements on 249 pairs, whatever face was measured and with a pair's two barriers related by its measured gap, and were 0.45 eV off for electrons and 0.53 for holes (root mean square), with the largest misses on wide gaps. Their differences between two substrates under one metal beat predicting none, though for electrons only narrowly without the gaps of over 5 eV, but those between two metals on one substrate didn't: they were 0.44 eV off against 0.38, though 70% of those measured at 0.2 eV or more had the right sign. The works were compared with those of 62 pairs, mostly from liquid drops on ceramics or glass and then raised by 28% (the median by which the solid metals' calculated surface energies exceed their liquids' measured surface tensions), and were 0.76 J/m² too high on average, most of all on nitrides, SiC and diamond, and their differences were worse than predicting none (1.04 against 0.54 J/m²). The dipole is unchecked. Where two metals' barriers were calculated to differ by 0.65 eV or more, the measured difference was typically a third of that, so a ranking of metals is the calculation's, and may not hold in real contacts. The 25 electron barriers that were calculated at 0.6 eV or less, with 1.5 eV or more for holes, were 0.5 eV too low on average. About a fifth of the library was added after this comparison: most of its magnets, ordered alloys and semimetals, every crystal of over 24 atoms, and those with Pr, Nd or a noble gas. Eleven electron barriers with those metals, seven of them Cr's, were then 0.77 eV off, or 0.43 without Cr on BN, which was 2.2 eV too low. Three more were stopped unfinished.", "properties": {"electron barrier": {"bar": "missed, with an error in a change of substrate of 0.63 eV, against a bar of 0.40 and 1.31 for predicting no change", "least_change_taken_as_resolved": "0.65 eV"}, "hole barrier": {"bar": "missed, with an error in a change of substrate of 0.80 eV, against a bar of 0.40 and 1.71 for predicting no change", "least_change_taken_as_resolved": "0.8 eV"}}, "failed": {"a barrier's change between two metals on one substrate": "an error of 0.44 eV, against a bar of 0.40 and 0.38 for predicting no change", "work of separation": "an error in a change of 1.04 J/m², against a bar of 0.45 and 0.54 for predicting no change"}}, "known_limit": "Against measurements of liquid metals on crystals with a gap, this method's works of separation did worse than predicting no change. They are those of ideal, clean faces, and can be many times the measured ones, above all on diamond, SiC and nitrides. Our DFT code often warns that a k-mesh, which is shifted off Γ, lacks the crystal's symmetry. For 107 bulk crystals with that warning, the HSE06 gaps were within 0.1 eV of VASP's. Its effect on the slabs is untested.", "warnings": ["Nothing tests how far the two crystals would react in time, or whether this interface could be grown. Other faces, endings or oxygen contents can give very different values."], "caution": "Some of these results are doubtful; see the notes after them.", "substrate": {"formula": "Ca2Ta2O7", "space_group": "Fd-3m", "lattice_lengths_A": [10.412, 10.412, 10.412], "face": "(110)", "cells_in_the_ending": 1, "outer_planes_before_relaxing": "O₂, CaTa at 0.4 Å, O₂ at 0.8 Å, Ca₂Ta₂O₆ at 2.3 Å (the cut goes through a plane of O₄, and leaves it partly filled, with O₂)", "on_the_relaxed_bare_face": "each element's outermost atom lies at a depth of 0.0 Å for O, 0.5 Å for Ca and 0.5 Å for Ta", "hse06_gap_eV": 3.71, "r2scan_rvv10_gap_without_spin_orbit_coupling_eV": 2.78, "spin_orbit_coupling_included": true, "bare_ionisation_energy_eV": 6.14, "bare_electron_affinity_eV": 2.43}, "film": {"formula": "Cu2SnTe3", "space_group": "Imm2", "lattice_lengths_A": [4.349, 12.919, 6.039], "face": "(010)", "cells_in_the_ending": 1, "outer_planes_before_relaxing": "CuTe, SnTe at 2.3 Å", "on_the_relaxed_bare_face": "each element's outermost atom lies at a depth of 0.0 Å for Te, 0.8 Å for Cu and 2.4 Å for Sn", "note": "The lattice lengths are the unstrained crystal's, and the bare levels the strained film's.", "bare_work_function_eV": 4.42}, "fit": "3 cells of Cu₂SnTe₃(010) on 1 of Ca₂Ta₂O₇(110), with [10-1] along [1-10], in 76.7 Å² and 146 atoms; the film is strained by −0.4% and −2.3% in the plane and +1.2% along its normal", "values": {"electron_barrier_eV": 1.8, "hole_barrier_eV": 1.91, "work_of_separation_J_per_m2": 0.31, "shortest_distance_across_A": 1.98, "interface_dipole_eV": 0.19}, "standard_errors": {}, "definitions": {"electron_barrier_eV": "The substrate's conduction edge less the Fermi level.", "hole_barrier_eV": "The Fermi level less the substrate's valence edge.", "work_of_separation_J_per_m2": "The energy to part the interface into two relaxed slabs, with the film still strained.", "shortest_distance_across_A": "The shortest distance between an atom of the substrate and one of the film.", "interface_dipole_eV": "How far joining raises the film's levels against the substrate's, from where a common vacuum level puts them."}, "search": ["the learned potential PET-MAD, with D3's dispersion, relaxed 32 placings, and has a work of separation of 0.34 J/m² for this one", "Ca₂Ta₂O₇ ends, before relaxing and in one cell of its face, in O₂, CaTa at 0.4 Å, O₂ at 0.8 Å, Ca₂Ta₂O₆ at 2.3 Å (the cut goes through a plane of O₄, and leaves it partly filled, with O₂)", "Cu₂SnTe₃ ends, before relaxing and in one cell of its face, in CuTe, SnTe at 2.3 Å"], "other_endings": [], "bonding": "shortest distance across 1.98 Å (Cu–O, the film's atom first); contacts within 1.17 times their covalent radii and 0.7 Å of both atoms' shortest: Cu–O 1.3 per nm² at 1.98 Å, Te–Ta 1.3 per nm² at 3.07 Å, Cu–Ca 1.3 per nm² at 3.34 Å, Te–Ca 1.3 per nm² at 3.42 Å", "structure": {"cell_A": [[7.362, 0.0, 0.0], [0.0, 10.412, 0.0], [0.0, 0.0, 46.08]], "symbols": "O O Ca Ta O O Ca Ca Ta Ta O O O O O O O O O O Ca Ca Ta Ta O O O O Ca Ca Ta Ta O O O O O O O O O O Ca Ca Ta Ta O O O O Ca Ca Ta Ta O O O O O O O O O O Ca Ca Ta Ta O O O O Ca Ca Ta Ta O O O O O O O O O O Ca Ca Ta Ta O O O O Ca Ca Ta Ta O O O O O O O O Ca Ta O O Te Cu Sn Te Cu Te Te Cu Sn Te Cu Te Te Cu Sn Te Cu Te Te Cu Sn Te Cu Te Te Cu Sn Te Cu Te Te Cu Sn Te Cu Te", "substrate_atoms": 110, "positions_from_the_learned_potential_A": [[5.86, 2.85, 6.82], [1.5, 2.85, 6.82], [3.67, 3.96, 7.33], [7.36, 3.8, 7.32], [1.37, 5.4, 7.58], [6.0, 5.41, 7.58], [1.88, 1.3, 8.94], [5.48, 1.3, 8.95], [1.76, 6.42, 9.13], [5.6, 6.42, 9.13], [3.68, 2.78, 9.09], [7.36, 0.31, 9.27], [0.0, 7.27, 9.05], [3.68, 6.17, 8.74], [7.36, 3.28, 9.12], [3.68, 10.11, 9.08], [1.47, 5.22, 10.52], [2.26, 7.92, 10.29], [5.11, 7.92, 10.29], [5.89, 5.22, 10.52], [0.0, 9.18, 10.83], [3.68, 3.78, 11.05], [7.36, 3.82, 10.99], [3.68, 9.24, 10.7], [5.91, 2.67, 11.34], [5.1, 0.05, 11.36], [2.25, 0.04, 11.36], [1.45, 2.67, 11.34], [5.52, 6.51, 12.75], [1.84, 6.51, 12.75], [5.52, 1.3, 12.75], [1.84, 1.3, 12.75], [0.0, 7.81, 12.75], [3.68, 5.21, 12.75], [3.68, 2.01, 12.75], [0.0, 0.59, 12.75], [3.68, 8.4, 12.75], [0.0, 4.61, 12.75], [5.1, 0.0, 14.17], [5.94, 2.6, 14.17], [1.42, 2.6, 14.17], [2.26, 0.0, 14.17], [3.68, 3.9, 14.59], [0.0, 9.11, 14.59], [3.68, 9.11, 14.59], [0.0, 3.9, 14.59], [2.26, 7.81, 15.01], [1.42, 5.21, 15.01], [5.94, 5.21, 15.01], [5.1, 7.81, 15.01], [1.84, 1.3, 16.43], [5.52, 1.3, 16.43], [1.84, 6.51, 16.43], [5.52, 6.51, 16.43], [3.68, 2.6, 16.43], [0.0, 0.0, 16.43], [0.0, 7.21, 16.43], [3.68, 5.8, 16.43], [0.0, 3.2, 16.43], [3.68, 9.82, 16.43], [1.42, 5.21, 17.85], [2.26, 7.81, 17.85], [5.1, 7.81, 17.85], [5.94, 5.21, 17.85], [0.0, 9.11, 18.27], [3.68, 3.9, 18.27], [0.0, 3.9, 18.27], [3.68, 9.11, 18.27], [5.94, 2.6, 18.69], [5.1, 0.0, 18.69], [2.26, 0.0, 18.69], [1.42, 2.6, 18.69], [5.47, 6.65, 20.07], [1.88, 6.64, 20.04], [5.51, 1.25, 20.08], [1.86, 1.25, 20.09], [0.0, 7.87, 20.15], [3.68, 5.27, 20.07], [3.68, 2.05, 20.09], [0.0, 0.64, 20.1], [3.69, 8.47, 20.13], [7.36, 4.66, 20.11], [5.12, 0.05, 21.53], [5.92, 2.65, 21.49], [1.44, 2.65, 21.53], [2.27, 0.05, 21.52], [3.69, 3.81, 21.75], [0.01, 9.19, 22.08], [3.7, 9.25, 22.21], [7.35, 3.81, 21.85], [2.24, 7.96, 22.55], [1.49, 5.23, 22.29], [5.86, 5.24, 22.3], [5.11, 7.93, 22.56], [1.92, 1.35, 23.87], [5.52, 1.34, 23.8], [1.76, 6.43, 23.66], [5.6, 6.39, 23.71], [3.76, 2.83, 23.73], [0.03, 0.31, 23.62], [7.35, 7.25, 23.84], [3.67, 6.22, 24.09], [7.25, 3.37, 23.75], [3.71, 10.13, 23.81], [1.43, 5.36, 25.18], [5.92, 5.29, 25.22], [3.6, 4.07, 25.45], [0.05, 3.8, 25.6], [6.09, 2.66, 26.26], [1.55, 2.78, 25.77], [2.04, 8.96, 39.26], [4.17, 7.86, 38.5], [1.02, 8.25, 36.81], [0.71, 5.43, 36.74], [6.99, 4.68, 34.54], [2.19, 9.09, 34.42], [0.96, 5.61, 32.62], [0.84, 8.15, 32.47], [4.8, 8.38, 29.98], [1.99, 8.86, 30.28], [0.43, 8.01, 28.48], [5.82, 9.16, 27.49], [4.5, 5.49, 39.26], [6.62, 4.39, 38.5], [3.47, 4.78, 36.81], [3.17, 1.96, 36.74], [2.08, 1.21, 34.54], [4.64, 5.62, 34.42], [3.45, 2.18, 32.64], [3.32, 4.71, 32.45], [7.06, 4.64, 30.37], [4.41, 5.56, 30.28], [2.92, 4.3, 28.71], [0.83, 5.52, 28.04], [6.95, 2.02, 39.26], [1.71, 0.92, 38.5], [5.92, 1.31, 36.81], [5.62, 8.9, 36.74], [4.54, 8.15, 34.54], [7.1, 2.15, 34.42], [5.85, 9.08, 32.5], [5.8, 1.21, 32.4], [2.12, 1.27, 30.4], [6.74, 1.88, 30.07], [5.88, 1.28, 27.63], [3.4, 1.94, 28.13]], "relaxed_positions_A": [[5.86, 2.85, 6.82], [1.5, 2.85, 6.82], [3.67, 3.96, 7.33], [7.36, 3.8, 7.32], [1.37, 5.4, 7.58], [6.0, 5.41, 7.58], [1.88, 1.3, 8.94], [5.48, 1.3, 8.95], [1.76, 6.42, 9.13], [5.6, 6.42, 9.13], [3.68, 2.78, 9.09], [7.36, 0.31, 9.27], [0.0, 7.27, 9.05], [3.68, 6.17, 8.74], [7.36, 3.28, 9.12], [3.68, 10.11, 9.08], [1.47, 5.22, 10.52], [2.26, 7.92, 10.29], [5.11, 7.92, 10.29], [5.89, 5.22, 10.52], [0.0, 9.18, 10.83], [3.68, 3.78, 11.05], [7.36, 3.82, 10.99], [3.68, 9.24, 10.7], [5.91, 2.67, 11.34], [5.1, 0.05, 11.36], [2.25, 0.04, 11.36], [1.45, 2.67, 11.34], [5.52, 6.51, 12.75], [1.84, 6.51, 12.75], [5.52, 1.3, 12.75], [1.84, 1.3, 12.75], [0.0, 7.81, 12.75], [3.68, 5.21, 12.75], [3.68, 2.01, 12.75], [0.0, 0.59, 12.75], [3.68, 8.4, 12.75], [0.0, 4.61, 12.75], [5.1, 0.0, 14.17], [5.94, 2.6, 14.17], [1.42, 2.6, 14.17], [2.26, 0.0, 14.17], [3.68, 3.9, 14.59], [0.0, 9.11, 14.59], [3.68, 9.11, 14.59], [0.0, 3.9, 14.59], [2.26, 7.81, 15.01], [1.42, 5.21, 15.01], [5.94, 5.21, 15.01], [5.1, 7.81, 15.01], [1.84, 1.3, 16.43], [5.52, 1.3, 16.43], [1.84, 6.51, 16.43], [5.52, 6.51, 16.43], [3.68, 2.6, 16.43], [0.0, 0.0, 16.43], [0.0, 7.21, 16.43], [3.68, 5.8, 16.43], [0.0, 3.2, 16.43], [3.68, 9.82, 16.43], [1.42, 5.21, 17.85], [2.26, 7.81, 17.85], [5.1, 7.81, 17.85], [5.94, 5.21, 17.85], [0.0, 9.11, 18.27], [3.68, 3.9, 18.27], [0.0, 3.9, 18.27], [3.68, 9.11, 18.27], [5.94, 2.6, 18.69], [5.1, 0.0, 18.69], [2.26, 0.0, 18.69], [1.42, 2.6, 18.69], [5.47, 6.65, 20.08], [1.89, 6.64, 20.06], [5.51, 1.26, 20.08], [1.85, 1.25, 20.1], [0.0, 7.86, 20.15], [3.68, 5.26, 20.08], [3.68, 2.03, 20.09], [0.0, 0.63, 20.1], [3.69, 8.47, 20.12], [7.35, 4.65, 20.11], [5.12, 0.04, 21.52], [5.92, 2.65, 21.49], [1.43, 2.64, 21.52], [2.27, 0.05, 21.52], [3.69, 3.81, 21.76], [0.0, 9.19, 22.07], [3.7, 9.25, 22.21], [7.35, 3.82, 21.86], [2.24, 7.94, 22.52], [1.48, 5.23, 22.3], [5.87, 5.25, 22.31], [5.11, 7.92, 22.56], [1.9, 1.34, 23.87], [5.52, 1.34, 23.85], [1.75, 6.43, 23.67], [5.6, 6.4, 23.72], [3.74, 2.84, 23.74], [0.02, 0.3, 23.62], [7.35, 7.25, 23.84], [3.67, 6.21, 24.1], [7.25, 3.35, 23.74], [3.7, 10.12, 23.82], [1.43, 5.33, 25.17], [5.92, 5.27, 25.22], [3.59, 4.08, 25.45], [0.03, 3.78, 25.61], [6.06, 2.63, 26.22], [1.54, 2.77, 25.79], [2.05, 8.96, 39.23], [4.17, 7.86, 38.47], [1.02, 8.25, 36.78], [0.72, 5.43, 36.7], [7.0, 4.67, 34.51], [2.2, 9.08, 34.39], [0.98, 5.62, 32.61], [0.86, 8.14, 32.44], [4.83, 8.39, 29.97], [2.01, 8.86, 30.26], [0.51, 7.97, 28.44], [5.9, 9.15, 27.48], [4.5, 5.49, 39.23], [6.63, 4.38, 38.47], [3.48, 4.77, 36.78], [3.18, 1.96, 36.7], [2.09, 1.2, 34.51], [4.65, 5.61, 34.39], [3.46, 2.16, 32.62], [3.32, 4.68, 32.43], [7.07, 4.64, 30.38], [4.41, 5.56, 30.28], [2.94, 4.28, 28.72], [0.85, 5.48, 28.02], [6.96, 2.01, 39.23], [1.72, 0.91, 38.47], [5.93, 1.3, 36.78], [5.63, 8.9, 36.7], [4.54, 8.14, 34.51], [7.1, 2.14, 34.39], [5.87, 9.07, 32.49], [5.8, 1.19, 32.39], [2.13, 1.28, 30.38], [6.73, 1.87, 30.09], [5.91, 1.3, 27.68], [3.43, 1.92, 28.1]], "largest_force_eV_per_A": 0.016}, "notes_on_the_results": {"warnings": ["Ca₂Ta₂O₇'s bare levels, and so the dipole, are those of its partly filled plane, and may be far from a real surface's. So may the line-up, where the crystals hardly bond.", "Cu₂SnTe₃ has few states at its Fermi level, which its faces, strain or doping can therefore move, and it's calculated without spin–orbit coupling."]}, "run_times": ["structure search with the learned potential PET-MAD and D3 (146 atoms): 401 s on 16 vCPUs (AMD EPYC).", "r²SCAN+rVV10 potentials and edges of a bulk crystal in our DFT code (22 atoms): 8 s on 16 vCPUs (AMD EPYC).", "HSE06 band edges of a bulk crystal in our DFT code (22 atoms): 15 s on 60 vCPUs (Intel Xeon).", "r²SCAN+rVV10 relaxation of a slab in our DFT code, 3 runs (36 to 146 atoms): 32 to 419 s each on 16 vCPUs (AMD EPYC).", "r²SCAN+rVV10 single point of a slab in our DFT code, 2 runs (110 to 146 atoms): 183 to 537 s each on 60 vCPUs (AMD EPYC).", "r²SCAN+rVV10 single point of a slab in our DFT code (36 atoms): 88 s on 16 vCPUs (AMD EPYC)."]}